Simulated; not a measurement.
{"material": "Cmcm BaPd(010) on P-6m2 GaSe(0001)", "family": "metals on semiconductors and insulators", "design": {"substrate": "GaSe", "film": "BaPd", "fit": 1}, "method": "One abrupt interface between two stoichiometric slabs in vacuum, at 0 K, with the film strained to the substrate. Indices are on the axes of each space group's standard setting. Each crystal was relaxed beforehand in r²SCAN+rVV10 in VASP. The learned potential PET-MAD ranked its faces and endings, and with D3 chose the arrangement, and but for magnetic metals and some other magnets set the film's thinning and inner displacements and each slab's far face, which DFT holds as they are. r²SCAN+rVV10 in our DFT code (PAW, 480 eV, dipole correction) relaxed up to 6 Å on each side of the interface, and the same atoms of each slab alone, for up to three pairs of endings. The values are those of the pair with the highest work of separation less the cost of its two cuts, which is the potential's less what the bare slabs gain in DFT. Band edges are those of the unstrained bulk crystals in HSE06, plus any spin–orbit shift from r²SCAN in VASP, lined up by the atoms' potentials in each slab's middle, and followed to the interface along any field there.", "check_against_measurements": {"summary": "The barriers were compared with published measurements on 249 pairs, whatever face was measured and with a pair's two barriers related by its measured gap, and were 0.45 eV off for electrons and 0.53 for holes (root mean square), with the largest misses on wide gaps. Their differences between two substrates under one metal beat predicting none, though for electrons only narrowly without the gaps of over 5 eV, but those between two metals on one substrate didn't: they were 0.44 eV off against 0.38, though 70% of those measured at 0.2 eV or more had the right sign. The works were compared with those of 62 pairs, mostly from liquid drops on ceramics or glass and then raised by 28% (the median by which the solid metals' calculated surface energies exceed their liquids' measured surface tensions), and were 0.76 J/m² too high on average, most of all on nitrides, SiC and diamond, and their differences were worse than predicting none (1.04 against 0.54 J/m²). The dipole is unchecked. Where two metals' barriers were calculated to differ by 0.65 eV or more, the measured difference was typically a third of that, so a ranking of metals is the calculation's, and may not hold in real contacts. The 25 electron barriers that were calculated at 0.6 eV or less, with 1.5 eV or more for holes, were 0.5 eV too low on average. About a fifth of the library was added after this comparison: most of its magnets, ordered alloys and semimetals, every crystal of over 24 atoms, and those with Pr, Nd or a noble gas. Eleven electron barriers with those metals, seven of them Cr's, were then 0.77 eV off, or 0.43 without Cr on BN, which was 2.2 eV too low. Three more were stopped unfinished.", "properties": {"electron barrier": {"bar": "missed, with an error in a change of substrate of 0.63 eV, against a bar of 0.40 and 1.31 for predicting no change", "least_change_taken_as_resolved": "0.65 eV"}, "hole barrier": {"bar": "missed, with an error in a change of substrate of 0.80 eV, against a bar of 0.40 and 1.71 for predicting no change", "least_change_taken_as_resolved": "0.8 eV"}}, "failed": {"a barrier's change between two metals on one substrate": "an error of 0.44 eV, against a bar of 0.40 and 0.38 for predicting no change", "work of separation": "an error in a change of 1.04 J/m², against a bar of 0.45 and 0.54 for predicting no change"}}, "known_limit": "Against measurements of liquid metals on crystals with a gap, this method's works of separation did worse than predicting no change. They are those of ideal, clean faces, and can be many times the measured ones, above all on diamond, SiC and nitrides.", "warnings": ["Nothing tests how far the two crystals would react in time, or whether this interface could be grown. Other faces, endings or oxygen contents can give very different values."], "caution": "Some of these results are doubtful; see the notes after them.", "substrate": {"formula": "GaSe", "space_group": "P-6m2", "lattice_lengths_A": [3.76, 3.76, 16.028], "face": "(0001)", "cells_in_the_ending": 1, "outer_planes_before_relaxing": "Se, Ga at 1.2 Å", "on_the_relaxed_bare_face": "each element's outermost atom lies at a depth of 0.0 Å for Se and 1.2 Å for Ga", "hse06_gap_eV": 1.78, "r2scan_rvv10_gap_without_spin_orbit_coupling_eV": 1.39, "spin_orbit_coupling_included": true, "bare_ionisation_energy_eV": 5.44, "bare_electron_affinity_eV": 3.66}, "film": {"formula": "BaPd", "space_group": "Cmcm", "lattice_lengths_A": [4.395, 11.812, 4.611], "face": "(010)", "cells_in_the_ending": 1, "outer_planes_before_relaxing": "Ba, Pd at 0.8 Å, Pd at 2.5 Å", "on_the_relaxed_bare_face": "each element's outermost atom lies at a depth of 0.0 Å for Ba and 1.0 Å for Pd", "note": "The lattice lengths are the unstrained crystal's, and the bare levels the strained film's.", "bare_work_function_eV": 2.17}, "fit": "3 cells of BaPd(010) on 5 of GaSe(0001), with [10-1] along [1-100], in 61.2 Å² and 104 atoms; the film is strained by +3.5% and −2.7% in the plane and −0.1% along its normal", "values": {"electron_barrier_eV": 0.03, "hole_barrier_eV": 1.75, "work_of_separation_J_per_m2": 0.53, "shortest_distance_across_A": 3.39, "interface_dipole_eV": -1.52}, "standard_errors": {"electron_barrier_eV": 0.2, "hole_barrier_eV": 0.2, "interface_dipole_eV": 0.2}, "definitions": {"electron_barrier_eV": "The substrate's conduction edge less the Fermi level.", "hole_barrier_eV": "The Fermi level less the substrate's valence edge.", "work_of_separation_J_per_m2": "The energy to part the interface into two relaxed slabs, with the film still strained.", "shortest_distance_across_A": "The shortest distance between an atom of the substrate and one of the film.", "interface_dipole_eV": "How far joining raises the film's levels against the substrate's, from where a common vacuum level puts them.", "standard_errors": "Rough allowances for tied endings, a field in a slab, charge in r²SCAN's bands or a semimetal's gap on the k-mesh. They aren't statistical, and leave out the method's own error."}, "search": ["the learned potential PET-MAD, with D3's dispersion, relaxed 32 placings of 2 pairs of endings, and has a work of separation of 0.77 J/m² for this one", "GaSe ends, before relaxing and in one cell of its face, in Se, Ga at 1.2 Å", "BaPd ends, before relaxing and in one cell of its face, in Ba, Pd at 0.8 Å, Pd at 2.5 Å"], "other_endings": ["in the same DFT with GaSe ending in another arrangement of the same planes, which ranks 0.00 J/m² behind: electron barrier 0.07 eV, hole barrier 1.71 eV, dipole −1.53 eV and work of separation 0.53 J/m², with a bare ionisation energy of 5.41 eV for GaSe and Ba–Se nearest across (its joined cell's furthest atom, of Ba, moved 0.18 Å; less sure, for charge in r²SCAN's own bands)", "another pair of endings ties with the first, in this ranking or in the potential's alone, so its values could have come first"], "bonding": "shortest distance across 3.39 Å (Ba–Se, the film's atom first); contacts within 1.17 times their covalent radii and 0.7 Å of both atoms' shortest: Ba–Se 11.4 per nm² at 3.39–3.79 Å", "structure": {"cell_A": [[0.0, 6.512, 0.0], [-9.4, -3.256, 0.0], [0.0, 0.0, 56.0]], "symbols": "Se Ga Ga Se Se Ga Ga Se Se Ga Ga Se Se Ga Ga Se Se Ga Ga Se Se Ga Ga Se Se Ga Ga Se Se Ga Ga Se Se Ga Ga Se Se Ga Ga Se Se Ga Ga Se Se Ga Ga Se Se Ga Ga Se Se Ga Ga Se Se Ga Ga Se Se Ga Ga Se Se Ga Ga Se Se Ga Ga Se Se Ga Ga Se Se Ga Ga Se Ba Pd Pd Ba Ba Pd Pd Ba Ba Pd Pd Ba Ba Pd Pd Ba Ba Pd Pd Ba Ba Pd Pd Ba", "substrate_atoms": 80, "positions_from_the_learned_potential_A": [[-5.64, 1.09, 7.53], [-7.52, 0.0, 8.69], [-7.52, -0.0, 11.13], [-5.64, 1.09, 12.29], [-7.52, 0.0, 15.56], [-7.52, 2.17, 16.71], [-7.52, 2.17, 19.14], [-7.52, 0.0, 20.3], [-5.64, 1.09, 23.57], [-7.52, 0.0, 24.73], [-7.52, 0.0, 27.16], [-5.64, 1.09, 28.32], [-7.52, 0.0, 31.58], [-7.52, 2.17, 32.7], [-7.53, 2.16, 35.16], [-7.49, -0.01, 36.38], [-1.88, 1.09, 7.53], [-3.76, 0.0, 8.69], [-3.76, -0.0, 11.13], [-1.88, 1.09, 12.29], [-3.76, 0.0, 15.56], [-3.76, 2.17, 16.71], [-3.76, 2.17, 19.14], [-3.76, 0.0, 20.3], [-1.88, 1.09, 23.57], [-3.76, 0.0, 24.73], [-3.76, 0.0, 27.16], [-1.88, 1.09, 28.32], [-3.76, 0.0, 31.58], [-3.76, 2.17, 32.72], [-3.75, 2.18, 35.18], [-3.73, 0.01, 36.42], [-3.76, 4.34, 7.53], [-5.64, 3.26, 8.69], [-5.64, 3.26, 11.13], [-3.76, 4.34, 12.29], [-5.64, 3.26, 15.56], [-5.64, -1.09, 16.71], [-5.64, -1.09, 19.14], [-5.64, 3.26, 20.3], [-3.76, 4.34, 23.57], [-5.64, 3.26, 24.73], [-5.64, 3.26, 27.16], [-3.76, 4.34, 28.32], [-5.64, 3.26, 31.58], [-5.64, -1.08, 32.7], [-5.61, -1.09, 35.16], [-5.65, 3.24, 36.39], [-7.52, -2.17, 7.53], [-0.0, 0.0, 8.69], [-9.4, 3.26, 11.13], [-7.52, -2.17, 12.29], [0.0, 0.0, 15.56], [0.0, 2.17, 16.71], [0.0, 2.17, 19.14], [0.0, 0.0, 20.3], [-7.52, -2.17, 23.57], [0.0, 0.0, 24.73], [0.0, 0.0, 27.16], [-7.52, -2.17, 28.32], [0.0, 0.0, 31.58], [-9.4, -1.09, 32.71], [-9.38, -1.09, 35.17], [-9.4, -3.25, 36.42], [-0.0, 4.34, 7.53], [-1.88, 3.26, 8.69], [-1.88, 3.26, 11.13], [0.0, 4.34, 12.29], [-1.88, 3.26, 15.56], [-1.88, 5.43, 16.71], [-1.88, 5.43, 19.14], [-1.88, 3.26, 20.3], [0.0, 4.34, 23.57], [-1.88, 3.26, 24.73], [-1.88, 3.26, 27.16], [0.0, 4.34, 28.32], [-1.88, 3.26, 31.58], [-1.88, 5.43, 32.72], [-1.87, 5.45, 35.19], [-1.87, 3.27, 36.37], [-4.95, 1.61, 48.47], [-1.82, 1.61, 47.48], [-3.39, -0.01, 45.98], [-3.39, 3.24, 45.15], [-3.38, -0.02, 42.61], [-3.38, 3.24, 41.81], [-4.97, 1.61, 40.39], [-4.95, -1.62, 39.26], [-1.82, 4.87, 48.47], [-8.09, 1.61, 47.48], [-0.26, 3.25, 45.98], [-0.26, -0.02, 45.15], [-0.26, 3.24, 42.61], [-0.26, -0.03, 41.83], [-1.82, 4.86, 40.33], [-1.82, 1.56, 39.25], [-8.09, -1.64, 48.47], [-4.95, -1.65, 47.48], [-6.52, 3.25, 45.98], [-6.52, -0.02, 45.15], [-6.52, 3.24, 42.62], [-6.53, -0.01, 41.85], [-8.08, -1.65, 40.39], [-8.07, 1.66, 39.26]], "relaxed_positions_A": [[-5.64, 1.09, 7.53], [-7.52, 0.0, 8.69], [-7.52, -0.0, 11.13], [-5.64, 1.09, 12.29], [-7.52, 0.0, 15.56], [-7.52, 2.17, 16.71], [-7.52, 2.17, 19.14], [-7.52, 0.0, 20.3], [-5.64, 1.09, 23.57], [-7.52, 0.0, 24.73], [-7.52, 0.0, 27.16], [-5.64, 1.09, 28.32], [-7.52, 0.0, 31.58], [-7.52, 2.17, 32.72], [-7.55, 2.13, 35.15], [-7.51, -0.03, 36.34], [-1.88, 1.09, 7.53], [-3.76, 0.0, 8.69], [-3.76, -0.0, 11.13], [-1.88, 1.09, 12.29], [-3.76, 0.0, 15.56], [-3.76, 2.17, 16.71], [-3.76, 2.17, 19.14], [-3.76, 0.0, 20.3], [-1.88, 1.09, 23.57], [-3.76, 0.0, 24.73], [-3.76, 0.0, 27.16], [-1.88, 1.09, 28.32], [-3.76, 0.0, 31.58], [-3.76, 2.17, 32.73], [-3.78, 2.14, 35.16], [-3.75, -0.01, 36.38], [-3.76, 4.34, 7.53], [-5.64, 3.26, 8.69], [-5.64, 3.26, 11.13], [-3.76, 4.34, 12.29], [-5.64, 3.26, 15.56], [-5.64, -1.09, 16.71], [-5.64, -1.09, 19.14], [-5.64, 3.26, 20.3], [-3.76, 4.34, 23.57], [-5.64, 3.26, 24.73], [-5.64, 3.26, 27.16], [-3.76, 4.34, 28.32], [-5.64, 3.26, 31.58], [-5.64, -1.08, 32.73], [-5.62, -1.13, 35.15], [-5.66, 3.22, 36.36], [-7.52, -2.17, 7.53], [-0.0, 0.0, 8.69], [-9.4, 3.26, 11.13], [-7.52, -2.17, 12.29], [0.0, 0.0, 15.56], [0.0, 2.17, 16.71], [0.0, 2.17, 19.14], [0.0, 0.0, 20.3], [-7.52, -2.17, 23.57], [0.0, 0.0, 24.73], [0.0, 0.0, 27.16], [-7.52, -2.17, 28.32], [0.0, 0.0, 31.58], [-9.4, -1.09, 32.73], [-9.4, -1.12, 35.16], [-9.41, -3.27, 36.38], [-0.0, 4.34, 7.53], [-1.88, 3.26, 8.69], [-1.88, 3.26, 11.13], [0.0, 4.34, 12.29], [-1.88, 3.26, 15.56], [-1.88, 5.43, 16.71], [-1.88, 5.43, 19.14], [-1.88, 3.26, 20.3], [0.0, 4.34, 23.57], [-1.88, 3.26, 24.73], [-1.88, 3.26, 27.16], [0.0, 4.34, 28.32], [-1.88, 3.26, 31.58], [-1.88, 5.42, 32.73], [-1.89, 5.42, 35.16], [-1.88, 3.25, 36.33], [-4.95, 1.61, 48.58], [-1.82, 1.61, 47.58], [-3.39, -0.01, 46.08], [-3.39, 3.24, 45.25], [-3.39, -0.02, 42.66], [-3.39, 3.23, 41.84], [-4.96, 1.61, 40.36], [-4.96, -1.62, 39.26], [-1.82, 4.87, 48.58], [-8.08, 1.61, 47.58], [-0.25, 3.24, 46.08], [-0.25, -0.02, 45.25], [-0.25, 3.23, 42.65], [-0.25, -0.02, 41.85], [-1.82, 4.85, 40.38], [-1.82, 1.54, 39.25], [-8.08, -1.64, 48.58], [-4.95, -1.65, 47.58], [-6.52, 3.24, 46.08], [-6.52, -0.02, 45.25], [-6.52, 3.24, 42.66], [-6.52, -0.01, 41.85], [-8.08, -1.64, 40.36], [-8.07, 1.65, 39.26]], "largest_force_eV_per_A": 0.019}, "notes_on_the_results": {"warnings": ["The Fermi level has reached r²SCAN's own conduction band, whose carriers hold it back, so the barriers are less sure. The edges are read just behind the relaxed atoms."]}, "run_times": ["structure search with the learned potential PET-MAD and D3 (104 atoms): 130 s on 16 vCPUs (AMD EPYC).", "r²SCAN+rVV10 potentials and edges of a bulk crystal in our DFT code (8 atoms): 5 s on 16 vCPUs (AMD EPYC).", "HSE06 band edges of a bulk crystal in our DFT code (8 atoms): 9 s on 16 vCPUs (AMD EPYC).", "r²SCAN+rVV10 relaxation of a slab in our DFT code, 4 runs (80 to 104 atoms): 45 to 547 s each on 16 vCPUs (AMD EPYC).", "r²SCAN+rVV10 single point of a slab in our DFT code, 4 runs (80 to 104 atoms): 99 to 372 s each on 16 vCPUs (AMD EPYC).", "r²SCAN+rVV10 relaxation of a slab in our DFT code (24 atoms): 95 s on 16 vCPUs (Intel Xeon).", "r²SCAN+rVV10 single point of a slab in our DFT code (24 atoms): 94 s on 16 vCPUs (AMD EPYC)."]}